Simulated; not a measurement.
{"series": "Core-level shifts of the host's atoms around an interstitial guest in zinc-blende ZnSe", "what_changes": "the guest and the charge, and with them at times the shape or the kind of site", "about": "These values are gathered from the members' own records, and the series may have further members that aren't given here. A pair of members is compared in the methods that have both. The methods disagree on it if two put it in opposite orders, each by more than any stated margin, and it's otherwise too close to tell if one is within that margin. Signs are counted likewise. A percentage is null where the mean size is within the margin. Agreement between methods doesn't show that they're right.", "quantities": [{"quantity": "the Se 3d shift of any Se that is bonded to H, or else of the defect's own Se, or else of the one whose bonds it changes most, or if our count of bonds finds none, of the one within 5.5 Å that has the largest initial-state shift, against its own site in the perfect crystal (or, if it's on none, the mean of the sites), in eV", "methods_and_checks": ["Each is a ΔSCF shift in VASP, with a whole core hole, on r²SCAN's structure in a cell of 216 sites, and is positive for a higher binding energy. A small v is a vacancy. This method missed its lab check: r²SCAN's shifts of hosts' atoms were a mean 56% off those measured for the same bonds at surfaces, at interfaces and in films, mostly too large at charged defects and too small at neutral ones, and its shifts of guests were 89% off. That of Si–H in silicon had the wrong sign, and no metal's line was checked."], "members": [{"member": "H_i(+1)", "note": "The Se is on or near a site of its own, 1.5 Å from the nearest part of the defect, and has 1 H at 1.48 Å and 3 Zn at 2.53 Å.", "r²SCAN": 1.45, "HSE06": 1.51, "PBEsol": 1.27}, {"member": "H_i(-1)", "note": "The Se is on or near a site of its own, 4.7 Å from the nearest part of the defect, and has 4 Zn at 2.42 to 2.90 Å.", "r²SCAN": -0.66, "HSE06": -0.68, "PBEsol": -0.63}], "agreement": {"margin": 0.1, "all methods": {"on_each_member's_sign": {"agree": 2, "disagree": 0}, "on_each_pair's_order": {"agree": 1, "disagree": 0}}, "HSE06 against r²SCAN": {"on_each_member's_sign": {"agree": 2, "disagree": 0}, "on_each_pair's_order": {"agree": 1, "disagree": 0}, "mean_difference": 0.02, "mean_absolute_difference_as_percent_of_the_mean_size": 3.8, "mean_absolute_difference_in_changes_between_members_as_percent_of_their_mean_size": 3.8}, "PBEsol against r²SCAN": {"on_each_member's_sign": {"agree": 2, "disagree": 0}, "on_each_pair's_order": {"agree": 1, "disagree": 0}, "mean_difference": -0.075, "mean_absolute_difference_as_percent_of_the_mean_size": 10.0, "mean_absolute_difference_in_changes_between_members_as_percent_of_their_mean_size": 10.0}}}, {"quantity": "the Zn 2p shift of the defect's own Zn, or else of the one whose bonds it changes most, or if our count of bonds finds none, of the one within 5.5 Å that has the largest initial-state shift, against its own site in the perfect crystal (or, if it's on none, the mean of the sites), in eV", "methods_and_checks": ["Each is a ΔSCF shift in VASP, with a whole core hole, on r²SCAN's structure in a cell of 216 sites, and is positive for a higher binding energy. A small v is a vacancy. This method missed its lab check: r²SCAN's shifts of hosts' atoms were a mean 56% off those measured for the same bonds at surfaces, at interfaces and in films, mostly too large at charged defects and too small at neutral ones, and its shifts of guests were 89% off. That of Si–H in silicon had the wrong sign, and no metal's line was checked."], "members": [{"member": "H_i(+1)", "note": "The Zn is on or near a site of its own, 2.1 Å from the nearest part of the defect, and has 3 Se at 2.37 Å.", "r²SCAN": 0.96, "HSE06": 0.98, "PBEsol": 0.88}, {"member": "H_i(-1)", "note": "The Zn is on or near a site of its own, 1.8 Å from the nearest part of the defect, and has 1 H at 1.75 Å, 4 Se at 2.46 to 2.90 Å and 1 Zn at 2.95 Å.", "r²SCAN": -0.75, "HSE06": -0.76, "PBEsol": -0.71}], "agreement": {"margin": 0.1, "all methods": {"on_each_member's_sign": {"agree": 2, "disagree": 0}, "on_each_pair's_order": {"agree": 1, "disagree": 0}}, "HSE06 against r²SCAN": {"on_each_member's_sign": {"agree": 2, "disagree": 0}, "on_each_pair's_order": {"agree": 1, "disagree": 0}, "mean_difference": 0.005, "mean_absolute_difference_as_percent_of_the_mean_size": 1.8, "mean_absolute_difference_in_changes_between_members_as_percent_of_their_mean_size": 1.8}, "PBEsol against r²SCAN": {"on_each_member's_sign": {"agree": 2, "disagree": 0}, "on_each_pair's_order": {"agree": 1, "disagree": 0}, "mean_difference": -0.02, "mean_absolute_difference_as_percent_of_the_mean_size": 7.0, "mean_absolute_difference_in_changes_between_members_as_percent_of_their_mean_size": 7.0}}}]}